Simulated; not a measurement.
{"formula": "Ba7Hf(BO3)6", "space_group": "R-3", "property": "infrared spectrum", "method": {"name": "r²SCAN, from the harmonic vibrations at Γ and the Born charges", "program": "dft", "known_error": "In our tests of r²SCAN on 200 measured infrared and Raman lines of 41 crystals, half of the frequencies were within 1.6% and nine in ten within 7%, soft ones worst, but no intensity was compared with a measurement."}, "notes": ["By symmetry, the optical modes are 15Ag + 15Eg, seen in Raman spectra alone; and 16Au + 16Eu, seen in infrared spectra alone.", "Only a few kinds of bond are examined in naming a mode's motion, so it may also stretch others.", "The lines are at their harmonic, transverse frequencies. Stability away from Γ wasn't calculated. Intensities are areas, averaged over directions and for a mole of the formula as it's written. A relative one has the largest as 100, and is null where symmetry forbids the line. Brackets give the direction of the field that is absorbed. Only the main shares of the kinetic energy are given.", "The values leave out spin–orbit coupling.", "The remaining notes are on the crystal's structure and ground state.", "The gap in r²SCAN is typically 20 to 30% too narrow, by our tests."], "caution": "Some of these results are doubtful; see the notes after them.", "values": {"infrared_active_lines": 32, "strongest_line_cm-1": 1296, "its_intensity_km_per_mol": 6971, "total_intensity_km_per_mol": 25810, "highest_polar_longitudinal_frequency_cm-1": 1349, "lines": [{"frequency_cm-1": 57, "symmetry": "Ag", "relative_intensity": null, "raman_active": true, "kinetic_energy": "Ba 85%"}, {"frequency_cm-1": 62, "symmetry": "Au (∥ c)", "relative_intensity": 0, "raman_active": false, "kinetic_energy": "Ba 88%"}, {"frequency_cm-1": 64, "symmetry": "Eu (⊥ c)", "relative_intensity": 0, "raman_active": false, "kinetic_energy": "Ba 89%"}, {"frequency_cm-1": 75, "symmetry": "Eu (⊥ c)", "relative_intensity": 0, "raman_active": false, "kinetic_energy": "Ba 89%"}, {"frequency_cm-1": 76, "symmetry": "Eg", "relative_intensity": null, "raman_active": true, "kinetic_energy": "Ba 98%"}, {"frequency_cm-1": 81, "symmetry": "Au (∥ c)", "relative_intensity": 1, "raman_active": false, "kinetic_energy": "Ba 79%, O 15%"}, {"frequency_cm-1": 82, "symmetry": "Ag", "relative_intensity": null, "raman_active": true, "kinetic_energy": "Ba 84%"}, {"frequency_cm-1": 98, "symmetry": "Eg", "relative_intensity": null, "raman_active": true, "kinetic_energy": "Ba 94%"}, {"frequency_cm-1": 102, "symmetry": "Ag", "relative_intensity": null, "raman_active": true, "kinetic_energy": "Ba 95%"}, {"frequency_cm-1": 106, "symmetry": "Eu (⊥ c)", "relative_intensity": 5, "raman_active": false, "kinetic_energy": "Ba 58%, Hf 26%"}, {"frequency_cm-1": 112, "symmetry": "Au (∥ c)", "relative_intensity": 0, "raman_active": false, "kinetic_energy": "Ba 73%, Hf 18%"}, {"frequency_cm-1": 119, "symmetry": "Au (∥ c)", "relative_intensity": 5, "raman_active": false, "kinetic_energy": "Ba 45%, O 29%, Hf 22%"}, {"frequency_cm-1": 126, "symmetry": "Eg", "relative_intensity": null, "raman_active": true, "kinetic_energy": "Ba 91%"}, {"frequency_cm-1": 130, "symmetry": "Eu (⊥ c)", "relative_intensity": 2, "raman_active": false, "kinetic_energy": "Ba 45%, O 36%, Hf 16%"}, {"frequency_cm-1": 142, "symmetry": "Ag", "relative_intensity": null, "raman_active": true, "kinetic_energy": "O 74%", "motion": "shifts BO₃ groups"}, {"frequency_cm-1": 148, "symmetry": "Eg", "relative_intensity": null, "raman_active": true, "kinetic_energy": "O 82%", "motion": "shifts BO₃ groups"}, {"frequency_cm-1": 155, "symmetry": "Eu (⊥ c)", "relative_intensity": 22, "raman_active": false, "kinetic_energy": "O 68%, Ba 21%"}, {"frequency_cm-1": 172, "symmetry": "Au (∥ c)", "relative_intensity": 0, "raman_active": false, "kinetic_energy": "O 67%, Ba 22%", "motion": "shifts BO₃ groups"}, {"frequency_cm-1": 177, "symmetry": "Au (∥ c)", "relative_intensity": 5, "raman_active": false, "kinetic_energy": "O 69%, Hf 18%"}, {"frequency_cm-1": 178, "symmetry": "Ag", "relative_intensity": null, "raman_active": true, "kinetic_energy": "O 83%"}, {"frequency_cm-1": 181, "symmetry": "Eu (⊥ c)", "relative_intensity": 3, "raman_active": false, "kinetic_energy": "O 74%", "motion": "shifts BO₃ groups"}, {"frequency_cm-1": 184, "symmetry": "Ag", "relative_intensity": null, "raman_active": true, "kinetic_energy": "O 91%", "motion": "turns BO₃ groups"}, {"frequency_cm-1": 191, "symmetry": "Eg", "relative_intensity": null, "raman_active": true, "kinetic_energy": "O 95%", "motion": "turns BO₃ groups"}, {"frequency_cm-1": 209, "symmetry": "Eg", "relative_intensity": null, "raman_active": true, "kinetic_energy": "O 87%", "motion": "turns BO₃ groups"}, {"frequency_cm-1": 218, "symmetry": "Eu (⊥ c)", "relative_intensity": 2, "raman_active": false, "kinetic_energy": "O 86%", "motion": "turns BO₃ groups"}, {"frequency_cm-1": 219, "symmetry": "Au (∥ c)", "relative_intensity": 1, "raman_active": false, "kinetic_energy": "O 85%", "motion": "turns BO₃ groups"}, {"frequency_cm-1": 231, "symmetry": "Au (∥ c)", "relative_intensity": 12, "raman_active": false, "kinetic_energy": "O 77%"}, {"frequency_cm-1": 234, "symmetry": "Eu (⊥ c)", "relative_intensity": 20, "raman_active": false, "kinetic_energy": "O 80%"}, {"frequency_cm-1": 250, "symmetry": "Eg", "relative_intensity": null, "raman_active": true, "kinetic_energy": "O 89%"}, {"frequency_cm-1": 251, "symmetry": "Ag", "relative_intensity": null, "raman_active": true, "kinetic_energy": "O 83%", "motion": "shifts BO₃ groups"}, {"frequency_cm-1": 262, "symmetry": "Eg", "relative_intensity": null, "raman_active": true, "kinetic_energy": "O 88%"}, {"frequency_cm-1": 262, "symmetry": "Eu (⊥ c)", "relative_intensity": 1, "raman_active": false, "kinetic_energy": "O 78%", "motion": "turns BO₃ groups"}, {"frequency_cm-1": 267, "symmetry": "Au (∥ c)", "relative_intensity": 2, "raman_active": false, "kinetic_energy": "O 81%"}, {"frequency_cm-1": 302, "symmetry": "Eu (⊥ c)", "relative_intensity": 12, "raman_active": false, "kinetic_energy": "O 80%", "motion": "shifts BO₃ groups"}, {"frequency_cm-1": 302, "symmetry": "Au (∥ c)", "relative_intensity": 10, "raman_active": false, "kinetic_energy": "O 90%", "motion": "turns BO₃ groups"}, {"frequency_cm-1": 305, "symmetry": "Eg", "relative_intensity": null, "raman_active": true, "kinetic_energy": "O 89%", "motion": "shifts BO₃ groups"}, {"frequency_cm-1": 319, "symmetry": "Ag", "relative_intensity": null, "raman_active": true, "kinetic_energy": "O 89%", "motion": "turns BO₃ groups"}, {"frequency_cm-1": 348, "symmetry": "Ag", "relative_intensity": null, "raman_active": true, "kinetic_energy": "O 90%"}, {"frequency_cm-1": 561, "symmetry": "Au (∥ c)", "relative_intensity": 0, "raman_active": false, "kinetic_energy": "O 92%", "motion": "bends BO₃ groups"}, {"frequency_cm-1": 564, "symmetry": "Eu (⊥ c)", "relative_intensity": 4, "raman_active": false, "kinetic_energy": "O 92%", "motion": "bends BO₃ groups"}, {"frequency_cm-1": 564, "symmetry": "Eg", "relative_intensity": null, "raman_active": true, "kinetic_energy": "O 92%", "motion": "bends BO₃ groups"}, {"frequency_cm-1": 565, "symmetry": "Ag", "relative_intensity": null, "raman_active": true, "kinetic_energy": "O 93%", "motion": "bends BO₃ groups"}, {"frequency_cm-1": 602, "symmetry": "Au (∥ c)", "relative_intensity": 0, "raman_active": false, "kinetic_energy": "O 90%", "motion": "bends BO₃ groups"}, {"frequency_cm-1": 614, "symmetry": "Eg", "relative_intensity": null, "raman_active": true, "kinetic_energy": "O 88%", "motion": "bends BO₃ groups"}, {"frequency_cm-1": 615, "symmetry": "Eu (⊥ c)", "relative_intensity": 0, "raman_active": false, "kinetic_energy": "O 90%", "motion": "bends BO₃ groups"}, {"frequency_cm-1": 624, "symmetry": "Ag", "relative_intensity": null, "raman_active": true, "kinetic_energy": "O 83%, B 17%", "motion": "bends BO₃ groups"}, {"frequency_cm-1": 744, "symmetry": "Eu (⊥ c)", "relative_intensity": 13, "raman_active": false, "kinetic_energy": "B 81%, O 19%", "motion": "bends BO₃ groups"}, {"frequency_cm-1": 749, "symmetry": "Au (∥ c)", "relative_intensity": 0, "raman_active": false, "kinetic_energy": "B 80%, O 20%", "motion": "bends BO₃ groups"}, {"frequency_cm-1": 757, "symmetry": "Eg", "relative_intensity": null, "raman_active": true, "kinetic_energy": "B 79%, O 21%", "motion": "bends BO₃ groups"}, {"frequency_cm-1": 763, "symmetry": "Ag", "relative_intensity": null, "raman_active": true, "kinetic_energy": "B 77%, O 23%", "motion": "bends BO₃ groups"}, {"frequency_cm-1": 908, "symmetry": "Au (∥ c)", "relative_intensity": 12, "raman_active": false, "kinetic_energy": "O 96%", "motion": "stretches B–O"}, {"frequency_cm-1": 917, "symmetry": "Eu (⊥ c)", "relative_intensity": 3, "raman_active": false, "kinetic_energy": "O 98%", "motion": "stretches B–O symmetrically"}, {"frequency_cm-1": 923, "symmetry": "Eg", "relative_intensity": null, "raman_active": true, "kinetic_energy": "O 98%", "motion": "stretches B–O symmetrically"}, {"frequency_cm-1": 949, "symmetry": "Ag", "relative_intensity": null, "raman_active": true, "kinetic_energy": "O 100%", "motion": "stretches B–O symmetrically"}, {"frequency_cm-1": 1133, "symmetry": "Au (∥ c)", "relative_intensity": 97, "raman_active": false, "kinetic_energy": "B 73%, O 27%", "motion": "stretches B–O antisymmetrically"}, {"frequency_cm-1": 1137, "symmetry": "Eg", "relative_intensity": null, "raman_active": true, "kinetic_energy": "B 72%, O 28%", "motion": "stretches B–O antisymmetrically"}, {"frequency_cm-1": 1163, "symmetry": "Eu (⊥ c)", "relative_intensity": 35, "raman_active": false, "kinetic_energy": "B 72%, O 28%", "motion": "stretches B–O antisymmetrically"}, {"frequency_cm-1": 1242, "symmetry": "Ag", "relative_intensity": null, "raman_active": true, "kinetic_energy": "B 67%, O 33%", "motion": "stretches B–O antisymmetrically"}, {"frequency_cm-1": 1296, "symmetry": "Eu (⊥ c)", "relative_intensity": 100, "raman_active": false, "kinetic_energy": "B 75%, O 25%", "motion": "stretches B–O antisymmetrically"}, {"frequency_cm-1": 1303, "symmetry": "Ag", "relative_intensity": null, "raman_active": true, "kinetic_energy": "B 75%, O 25%", "motion": "stretches B–O antisymmetrically"}, {"frequency_cm-1": 1308, "symmetry": "Eg", "relative_intensity": null, "raman_active": true, "kinetic_energy": "B 74%, O 26%", "motion": "stretches B–O antisymmetrically"}, {"frequency_cm-1": 1318, "symmetry": "Au (∥ c)", "relative_intensity": 1, "raman_active": false, "kinetic_energy": "B 74%, O 26%", "motion": "stretches B–O antisymmetrically"}]}, "structure": {"cell": {"a": 13.14, "c": 9.674}, "sites": [["Ba", "3a", 0, 0, 0], ["Ba", "18f", 0.0392, 0.4669, 0.3082], ["Hf", "3b", 0, 0, 0.5], ["B", "18f", 0.0582, 0.1944, 0.2487], ["O", "18f", 0.0038, 0.2541, 0.2043], ["O", "18f", 0.0373, 0.1483, 0.3847], ["O", "18f", 0.0435, 0.8654, 0.1685]], "relaxed_in": "r²SCAN", "starting_structure": "a guess, made by putting other elements into another crystal's structure, and relaxing or resizing it with learned potentials"}, "ground_state": {"method": "r²SCAN", "program": "dft", "energy_above_hull_meV_per_atom": 0, "magnetic_order": "none"}, "notes_on_the_results": {"notes": ["The second strongest line, at 1133 cm⁻¹, is 97% as strong as the strongest, so a small error could make them change places.", "The Born charges, as means over directions and each element's atoms, are 2.69 for Ba, 5.06 for Hf, 2.08 for B and −2.02 for O. A line's dipole needn't follow from the mean Born charges, since their principal values run from 0.44 to 3.08 for B and from −3.53 to −1.29 for O."]}, "run_times": {"this_property": ["r²SCAN DFPT Γ-point phonons, permittivity and Born charges with their ground state (32 atoms, 3×3×3 k-mesh, further k-points of its own for the field's response): 61 s on 16 vCPUs (AMD EPYC)."]}}